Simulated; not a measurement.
{"series": "Selective deposition: MoO₂Cl₂ [dichlorodioxomolybdenum] on a layer of OctSH [1-octanethiol] on each surface", "what_changes": "the surface", "about": "These values are gathered from the members' own records, and the series may have further members that aren't given here. A pair of members is compared in the methods that have both. The methods disagree on it if two put it in opposite orders, each by more than any stated margin, and it's otherwise too close to tell if one is within that margin. Signs are counted likewise. A percentage is null where the mean size is within the margin. Agreement between methods doesn't show that they're right.", "quantities": [{"quantity": "the whole precursor's adsorption energy on the full layer, in eV", "methods_and_checks": ["Plane-wave PAW DFT on slabs in the DFT code. Learned potentials proposed the structures, r²SCAN+rVV10 converged them, and any other method is a single point on those. Energies have no zero-point terms. Each member has the fastest of its searched reactions, by transition-state theory at 250 °C and 10 Pa, so the sort can change along the series. A product can fall back until its by-product leaves, or until a further step uses it up, which is assumed to take a second. An H atom that splits off an arriving molecule on a metal is assumed not to return. The layer is one packing in a small periodic cell, on an ideal slab, and a missing molecule repeats in every cell. A real layer has a range of gaps, and boundaries and dirt, and can spread aside to make room. A co-reactant can also change it, as by hydrolysing a silane's remaining ligands. So these numbers don't say whether a real film grows. No barrier in a layer has been checked against a measurement. Forty cases on layers were searched again, from another seed and with twice the effort. In r²SCAN+rVV10, 76 bound states moved by 0.06 eV on average (5% of the binding), and three were lower by 0.2 to 0.9 eV. 126 reactions' tops moved by 0.15 eV (13% of their mean distance from the gas's level): 12 were lower by 0.2 to 1.3 eV, and 14 higher by 0.2 to 1.0. So the fastest rate at 250 °C moved over a hundredfold on 17 of 75 faces. Both searches share their potentials and their rules for sites, and can miss the same path. These are calculated steps on ideal slabs, and no forecast of whether or where a film grows, even where the methods agree. A rule that we built on such steps called 22 of 50 published cases of selective deposition rightly (44%), where always saying “no selectivity” gets 25."], "members": [{"member": "bare TiN(100)", "r²SCAN+rVV10": -0.35, "rev-vdW-DF2": -0.3, "optB88-vdW": -0.43}]}, {"quantity": "the energy of the fastest reaction's top on the full layer, from the reactants, in eV"}, {"quantity": "the whole precursor's adsorption energy on the layer with one molecule missing, in eV", "methods_and_checks": ["Plane-wave PAW DFT on slabs in the DFT code. Learned potentials proposed the structures, r²SCAN+rVV10 converged them, and any other method is a single point on those. Energies have no zero-point terms. Each member has the fastest of its searched reactions, by transition-state theory at 250 °C and 10 Pa, so the sort can change along the series. A product can fall back until its by-product leaves, or until a further step uses it up, which is assumed to take a second. An H atom that splits off an arriving molecule on a metal is assumed not to return. The layer is one packing in a small periodic cell, on an ideal slab, and a missing molecule repeats in every cell. A real layer has a range of gaps, and boundaries and dirt, and can spread aside to make room. A co-reactant can also change it, as by hydrolysing a silane's remaining ligands. So these numbers don't say whether a real film grows. No barrier in a layer has been checked against a measurement. Forty cases on layers were searched again, from another seed and with twice the effort. In r²SCAN+rVV10, 76 bound states moved by 0.06 eV on average (5% of the binding), and three were lower by 0.2 to 0.9 eV. 126 reactions' tops moved by 0.15 eV (13% of their mean distance from the gas's level): 12 were lower by 0.2 to 1.3 eV, and 14 higher by 0.2 to 1.0. So the fastest rate at 250 °C moved over a hundredfold on 17 of 75 faces. Both searches share their potentials and their rules for sites, and can miss the same path. These are calculated steps on ideal slabs, and no forecast of whether or where a film grows, even where the methods agree. A rule that we built on such steps called 22 of 50 published cases of selective deposition rightly (44%), where always saying “no selectivity” gets 25."], "members": [{"member": "bare Mo(110)", "note": "It binds more strongly beyond a barrier to its entry. ", "r²SCAN+rVV10": -0.81, "rev-vdW-DF2": -0.61, "optB88-vdW": -0.77}, {"member": "bare TiN(100)", "r²SCAN+rVV10": -0.44, "rev-vdW-DF2": -0.39, "optB88-vdW": -0.56}]}, {"quantity": "the energy of the fastest reaction's top on the layer with one molecule missing, from the reactants, in eV"}]}